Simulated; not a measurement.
{"material": "C2/m CuAl(11-2) on F-43m BN(110)", "family": "metals on semiconductors and insulators", "design": {"substrate": "BN F-43m", "film": "CuAl", "fit": 1}, "method": "One abrupt interface between two stoichiometric slabs in vacuum, at 0 K, with the film strained to the substrate. Indices are on the axes of each space group's standard setting. Each crystal was relaxed beforehand in r²SCAN+rVV10 in VASP. The learned potential PET-MAD ranked its faces and endings, and with D3 chose the arrangement, and but for magnetic metals and some other magnets set the film's thinning and inner displacements and each slab's far face, which DFT holds as they are. r²SCAN+rVV10 in our DFT code (PAW, 480 eV, dipole correction) relaxed up to 6 Å on each side of the interface, and the same atoms of each slab alone, for up to three pairs of endings. The values are those of the pair with the highest work of separation less the cost of its two cuts, which is the potential's less what the bare slabs gain in DFT. Band edges are those of the unstrained bulk crystals in HSE06, plus any spin–orbit shift from r²SCAN in VASP, lined up by the atoms' potentials in each slab's middle, and followed to the interface along any field there.", "check_against_measurements": {"summary": "The barriers were compared with published measurements on 249 pairs, whatever face was measured and with a pair's two barriers related by its measured gap, and were 0.45 eV off for electrons and 0.53 for holes (root mean square), with the largest misses on wide gaps. Their differences between two substrates under one metal beat predicting none, though for electrons only narrowly without the gaps of over 5 eV, but those between two metals on one substrate didn't: they were 0.44 eV off against 0.38, though 70% of those measured at 0.2 eV or more had the right sign. The works were compared with those of 62 pairs, mostly from liquid drops on ceramics or glass and then raised by 28% (the median by which the solid metals' calculated surface energies exceed their liquids' measured surface tensions), and were 0.76 J/m² too high on average, most of all on nitrides, SiC and diamond, and their differences were worse than predicting none (1.04 against 0.54 J/m²). The dipole is unchecked. Where two metals' barriers were calculated to differ by 0.65 eV or more, the measured difference was typically a third of that, so a ranking of metals is the calculation's, and may not hold in real contacts. The 25 electron barriers that were calculated at 0.6 eV or less, with 1.5 eV or more for holes, were 0.5 eV too low on average. About a fifth of the library was added after this comparison: most of its magnets, ordered alloys and semimetals, every crystal of over 24 atoms, and those with Pr, Nd or a noble gas. Eleven electron barriers with those metals, seven of them Cr's, were then 0.77 eV off, or 0.43 without Cr on BN, which was 2.2 eV too low. Three more were stopped unfinished.", "properties": {"electron barrier": {"bar": "missed, with an error in a change of substrate of 0.63 eV, against a bar of 0.40 and 1.31 for predicting no change", "least_change_taken_as_resolved": "0.65 eV"}, "hole barrier": {"bar": "missed, with an error in a change of substrate of 0.80 eV, against a bar of 0.40 and 1.71 for predicting no change", "least_change_taken_as_resolved": "0.8 eV"}}, "failed": {"a barrier's change between two metals on one substrate": "an error of 0.44 eV, against a bar of 0.40 and 0.38 for predicting no change", "work of separation": "an error in a change of 1.04 J/m², against a bar of 0.45 and 0.54 for predicting no change"}}, "known_limit": "Against measurements of liquid metals on crystals with a gap, this method's works of separation did worse than predicting no change. They are those of ideal, clean faces, and can be many times the measured ones, above all on diamond, SiC and nitrides. Our DFT code often warns that a k-mesh, which is shifted off Γ, lacks the crystal's symmetry. For 107 bulk crystals with that warning, the HSE06 gaps were within 0.1 eV of VASP's. Its effect on the slabs is untested.", "warnings": ["Nothing tests how far the two crystals would react in time, or whether this interface could be grown. Other faces, endings or oxygen contents can give very different values."], "substrate": {"formula": "BN", "space_group": "F-43m", "lattice_lengths_A": [3.611, 3.611, 3.611], "face": "(110)", "cells_in_the_ending": 1, "outer_planes_before_relaxing": "BN, BN at 1.3 Å, BN at 2.6 Å", "on_the_relaxed_bare_face": "each element's outermost atom lies at a depth of 0.0 Å for N and 0.2 Å for B", "hse06_gap_eV": 5.79, "r2scan_rvv10_gap_without_spin_orbit_coupling_eV": 4.96, "spin_orbit_coupling_included": false, "bare_ionisation_energy_eV": 7.97, "bare_electron_affinity_eV": 2.18}, "film": {"formula": "CuAl", "space_group": "C2/m", "lattice_lengths_A": [11.932, 4.062, 6.834], "face": "(11-2)", "cells_in_the_ending": 1, "outer_planes_before_relaxing": "Cu, CuAl at 0.6 Å, CuAl₂ at 1.1 Å, CuAl at 1.5 Å", "on_the_relaxed_bare_face": "each element's outermost atom lies at a depth of 0.0 Å for Cu and 0.3 Å for Al", "note": "The lattice lengths are the unstrained crystal's, and the bare levels the strained film's.", "bare_work_function_eV": 4.44}, "fit": "1 cell of CuAl(11-2) on 6 of BN(110), with [1-10] along [1-1-1], in 55.3 Å² and 182 atoms; the film is strained by +3.6% and −0.8% in the plane and −0.7% along its normal", "values": {"electron_barrier_eV": 2.79, "hole_barrier_eV": 3.0, "work_of_separation_J_per_m2": 1.32, "shortest_distance_across_A": 2.0, "interface_dipole_eV": -0.53}, "standard_errors": {}, "definitions": {"electron_barrier_eV": "The substrate's conduction edge less the Fermi level.", "hole_barrier_eV": "The Fermi level less the substrate's valence edge.", "work_of_separation_J_per_m2": "The energy to part the interface into two relaxed slabs, with the film still strained.", "shortest_distance_across_A": "The shortest distance between an atom of the substrate and one of the film.", "interface_dipole_eV": "How far joining raises the film's levels against the substrate's, from where a common vacuum level puts them."}, "search": ["the learned potential PET-MAD, with D3's dispersion, relaxed 96 placings of 3 pairs of endings, and has a work of separation of 1.32 J/m² for this one", "BN ends, before relaxing and in one cell of its face, in BN, BN at 1.3 Å, BN at 2.6 Å", "CuAl ends, before relaxing and in one cell of its face, in Cu, CuAl at 0.6 Å, CuAl₂ at 1.1 Å, CuAl at 1.5 Å"], "other_endings": ["in the same DFT with CuAl ending in CuAl, CuAl₂ at 0.6 Å, CuAl at 0.9 Å, CuAl at 1.4 Å, which ranks 0.07 J/m² behind: electron barrier 2.43 eV, hole barrier 3.36 eV, dipole −0.23 eV and work of separation 1.24 J/m², with a bare work function of 4.38 eV for CuAl and Al–N nearest across (its joined cell's furthest atom, of Al, moved 0.72 Å)", "in the same DFT with CuAl ending in Cu, Cu at 0.6 Å, CuAl at 1.1 Å, CuAl₂ at 1.7 Å, which ranks 0.18 J/m² behind: electron barrier 2.54 eV, hole barrier 3.25 eV, dipole −0.44 eV and work of separation 1.29 J/m², with a bare work function of 4.28 eV for CuAl and Al–N nearest across (its joined cell's furthest atom, of Al, moved 0.80 Å)"], "bonding": "shortest distance across 2.00 Å (Al–N, the film's atom first); contacts within 1.17 times their covalent radii and 0.7 Å of both atoms' shortest: Al–N 9.0 per nm² at 2.00–2.16 Å, Cu–N 3.6 per nm² at 2.08–2.15 Å, Cu–B 9.0 per nm² at 2.17–2.50 Å, Al–B 1.8 per nm² at 2.30 Å", "structure": {"cell_A": [[5.106, 3.611, 0.0], [-5.106, 7.221, 0.0], [0.0, 0.0, 38.4]], "symbols": "B N B N B N B N B N B N B N B N B N B N B N B N B N B N B N B N B N B N B N B N B N B N B N B N B N B N B N B N B N B N B N B N B N B N B N B N B N B N B N B N B N B N B N B N B N B N B N B N B N B N B N B N B N B N B N B N B N B N B N B N B N B N B N B N B N B N Cu Al Al Cu Al Cu Al Al Cu Cu Cu Al Al Cu Al Cu Al Al Cu Cu Cu Al Al Cu Al Cu Al Al Cu Cu Cu Al Al Cu Al Cu Al Al Cu Cu Cu Al Al Cu Al Cu Al Al Cu Cu", "substrate_atoms": 132, "positions_from_the_learned_potential_A": [[-2.55, 7.03, 6.73], [-1.28, 6.38, 6.51], [-1.28, 5.41, 7.73], [-2.55, 4.53, 7.75], [2.55, 7.22, 9.07], [-1.28, 6.32, 9.05], [-1.28, 5.42, 10.32], [-2.55, 4.51, 10.32], [-2.55, 7.22, 11.6], [-1.28, 6.32, 11.6], [-1.28, 5.42, 12.88], [-2.55, 4.51, 12.88], [-2.55, 3.61, 14.15], [-1.28, 6.32, 14.15], [-1.28, 5.42, 15.43], [-2.55, 4.51, 15.43], [-2.55, 3.61, 16.69], [-1.27, 6.32, 16.7], [-1.27, 5.41, 17.96], [-2.55, 4.54, 17.99], [2.55, 7.15, 19.18], [-1.21, 6.39, 19.19], [2.55, 3.42, 6.73], [3.83, 2.76, 6.51], [-1.28, 9.02, 7.73], [-2.55, 8.14, 7.75], [-2.55, 7.22, 9.07], [-1.28, 9.93, 9.05], [-1.28, 9.03, 10.32], [-2.55, 8.12, 10.32], [2.55, 3.61, 11.6], [-1.28, 9.93, 11.6], [-1.28, 9.03, 12.88], [-2.55, 8.12, 12.88], [-2.55, 7.22, 14.15], [3.83, 2.71, 14.15], [-1.28, 9.03, 15.43], [-2.55, 8.12, 15.43], [-2.55, 7.23, 16.7], [3.82, 2.72, 16.71], [-1.29, 9.04, 17.99], [-2.56, 8.14, 18.01], [-2.54, 7.18, 19.25], [3.83, 2.73, 19.27], [-0.0, 3.42, 6.73], [1.28, 2.76, 6.51], [1.28, 1.8, 7.73], [-0.0, 0.92, 7.75], [0.0, 10.83, 9.07], [1.28, 2.71, 9.05], [1.28, 1.81, 10.32], [0.0, 0.9, 10.32], [-0.0, 3.61, 11.6], [1.28, 2.71, 11.6], [1.28, 1.81, 12.88], [0.0, 0.9, 12.88], [5.11, 3.61, 14.15], [1.28, 2.71, 14.15], [1.28, 1.81, 15.43], [0.0, 0.9, 15.43], [5.11, 3.61, 16.69], [1.28, 2.71, 16.7], [1.27, 1.79, 17.96], [0.0, 0.9, 17.99], [0.0, 10.78, 19.23], [1.26, 2.72, 19.24], [-0.0, 7.03, 6.73], [1.28, 6.38, 6.51], [1.28, 5.41, 7.73], [-0.0, 4.53, 7.75], [0.0, 3.61, 9.07], [1.28, 6.32, 9.05], [1.28, 5.42, 10.32], [0.0, 4.51, 10.32], [-0.0, 7.22, 11.6], [1.28, 6.32, 11.6], [1.28, 5.42, 12.88], [0.0, 4.51, 12.88], [0.0, 3.61, 14.15], [1.28, 6.32, 14.15], [1.28, 5.42, 15.43], [-0.0, 4.51, 15.43], [-0.0, 3.6, 16.68], [1.28, 6.32, 16.71], [1.27, 5.41, 17.98], [-0.0, 4.53, 17.99], [-0.02, 3.52, 19.14], [1.22, 6.39, 19.24], [-0.0, 10.64, 6.73], [-3.83, 6.38, 6.51], [1.28, 9.02, 7.73], [-0.0, 8.14, 7.75], [0.0, 7.22, 9.07], [-3.83, 6.32, 9.05], [1.28, 9.03, 10.32], [0.0, 8.12, 10.32], [-0.0, 10.83, 11.6], [-3.83, 6.32, 11.6], [1.28, 9.03, 12.88], [-0.0, 8.12, 12.88], [0.0, 7.22, 14.15], [-3.83, 6.32, 14.15], [1.28, 9.03, 15.43], [-0.0, 8.12, 15.43], [0.0, 7.22, 16.65], [-3.82, 6.33, 16.7], [-3.81, 5.44, 17.97], [0.0, 8.19, 17.96], [0.01, 7.12, 18.92], [-3.81, 6.29, 19.25], [2.55, 7.03, 6.73], [-1.28, 2.76, 6.51], [3.83, 5.41, 7.73], [2.55, 4.53, 7.75], [2.55, 3.61, 9.07], [-1.28, 2.71, 9.05], [3.83, 5.42, 10.32], [2.55, 4.51, 10.32], [2.55, 7.22, 11.6], [-1.28, 2.71, 11.6], [3.83, 5.42, 12.88], [2.55, 4.51, 12.88], [2.55, 3.61, 14.15], [-1.28, 2.71, 14.15], [3.83, 5.42, 15.43], [2.55, 4.51, 15.43], [2.55, 3.61, 16.69], [-1.28, 2.7, 16.71], [3.83, 5.4, 17.98], [2.54, 4.53, 18.02], [2.55, 3.5, 19.16], [-1.29, 2.72, 19.21], [1.11, 4.6, 31.89], [2.97, 3.05, 31.56], [-0.06, 6.68, 31.47], [-2.74, 7.78, 31.5], [0.38, 2.37, 31.59], [-1.25, 4.36, 31.22], [-3.56, 5.39, 31.17], [2.86, 5.72, 30.78], [0.04, 0.2, 30.68], [-0.76, 8.7, 30.23], [-1.69, 6.4, 29.59], [0.46, 4.65, 29.43], [-3.14, 8.51, 29.2], [-0.41, 2.28, 29.08], [-2.26, 4.17, 28.93], [-4.08, 6.04, 28.72], [3.76, 3.46, 28.67], [0.16, 7.25, 28.28], [2.33, 5.57, 28.18], [1.48, 3.2, 27.64], [0.63, 0.86, 27.12], [-2.31, 6.4, 27.09], [-0.82, 2.98, 26.71], [1.92, 7.61, 26.59], [0.07, 9.48, 26.43], [3.33, 4.13, 26.27], [0.96, 5.16, 26.15], [2.45, 1.74, 25.77], [-0.51, 7.27, 25.73], [-1.34, 4.91, 25.18], [2.92, 6.17, 24.72], [0.02, 0.89, 24.6], [1.45, 8.29, 24.24], [-0.93, 9.32, 24.09], [2.48, 4.0, 23.84], [0.5, 5.78, 23.77], [-1.91, 6.83, 23.71], [-0.3, 3.36, 23.31], [1.78, 1.8, 23.18], [-4.25, 6.66, 22.69], [0.1, 7.85, 22.24], [2.24, 6.38, 22.26], [-1.3, 9.71, 21.28], [1.44, 4.02, 21.62], [-0.15, 5.86, 20.84], [-2.19, 7.51, 21.45], [1.02, 1.52, 20.82], [-3.22, 5.33, 20.93], [-1.14, 3.76, 21.01], [3.72, 4.85, 20.85]], "relaxed_positions_A": [[-2.55, 7.03, 6.73], [-1.28, 6.38, 6.51], [-1.28, 5.41, 7.73], [-2.55, 4.53, 7.75], [2.55, 7.22, 9.07], [-1.28, 6.32, 9.05], [-1.28, 5.42, 10.32], [-2.55, 4.51, 10.32], [-2.55, 7.22, 11.6], [-1.28, 6.32, 11.6], [-1.28, 5.42, 12.88], [-2.55, 4.51, 12.88], [-2.55, 3.61, 14.15], [-1.28, 6.32, 14.15], [-1.28, 5.42, 15.43], [-2.55, 4.51, 15.43], [-2.55, 3.61, 16.71], [-1.27, 6.32, 16.69], [-1.27, 5.41, 17.98], [-2.54, 4.53, 17.99], [2.55, 7.17, 19.21], [-1.21, 6.39, 19.2], [2.55, 3.42, 6.73], [3.83, 2.76, 6.51], [-1.28, 9.02, 7.73], [-2.55, 8.14, 7.75], [-2.55, 7.22, 9.07], [-1.28, 9.93, 9.05], [-1.28, 9.03, 10.32], [-2.55, 8.12, 10.32], [2.55, 3.61, 11.6], [-1.28, 9.93, 11.6], [-1.28, 9.03, 12.88], [-2.55, 8.12, 12.88], [-2.55, 7.22, 14.15], [3.83, 2.71, 14.15], [-1.28, 9.03, 15.43], [-2.55, 8.12, 15.43], [-2.55, 7.23, 16.71], [3.82, 2.71, 16.71], [-1.29, 9.03, 18.0], [-2.56, 8.13, 18.01], [-2.54, 7.19, 19.3], [3.84, 2.71, 19.26], [-0.0, 3.42, 6.73], [1.28, 2.76, 6.51], [1.28, 1.8, 7.73], [-0.0, 0.92, 7.75], [0.0, 10.83, 9.07], [1.28, 2.71, 9.05], [1.28, 1.81, 10.32], [0.0, 0.9, 10.32], [0.0, 3.61, 11.6], [1.28, 2.71, 11.6], [1.28, 1.81, 12.88], [0.0, 0.9, 12.88], [5.11, 3.61, 14.15], [1.28, 2.71, 14.15], [1.28, 1.81, 15.43], [0.0, 0.9, 15.43], [5.11, 3.61, 16.71], [1.27, 2.7, 16.7], [1.28, 1.79, 17.99], [0.01, 0.89, 18.0], [0.01, 10.76, 19.25], [1.26, 2.7, 19.25], [-0.0, 7.03, 6.73], [1.28, 6.38, 6.51], [1.28, 5.41, 7.73], [-0.0, 4.53, 7.75], [0.0, 3.61, 9.07], [1.28, 6.32, 9.05], [1.28, 5.42, 10.32], [0.0, 4.51, 10.32], [0.0, 7.22, 11.6], [1.28, 6.32, 11.6], [1.28, 5.42, 12.88], [0.0, 4.51, 12.88], [0.0, 3.61, 14.15], [1.28, 6.32, 14.15], [1.28, 5.42, 15.43], [0.0, 4.51, 15.43], [-0.0, 3.6, 16.7], [1.28, 6.31, 16.7], [1.27, 5.4, 18.0], [-0.0, 4.52, 18.0], [-0.02, 3.53, 19.19], [1.23, 6.39, 19.24], [-0.0, 10.64, 6.73], [-3.83, 6.38, 6.51], [1.28, 9.02, 7.73], [-0.0, 8.14, 7.75], [0.0, 7.22, 9.07], [-3.83, 6.32, 9.05], [1.28, 9.03, 10.32], [0.0, 8.12, 10.32], [0.0, 10.83, 11.6], [-3.83, 6.32, 11.6], [1.28, 9.03, 12.88], [0.0, 8.12, 12.88], [0.0, 7.22, 14.15], [-3.83, 6.32, 14.15], [1.28, 9.03, 15.43], [0.0, 8.12, 15.43], [0.0, 7.21, 16.66], [-3.82, 6.32, 16.7], [-3.81, 5.43, 17.98], [0.01, 8.18, 17.94], [0.01, 7.12, 18.93], [-3.81, 6.28, 19.25], [2.55, 7.03, 6.73], [-1.28, 2.76, 6.51], [3.83, 5.41, 7.73], [2.55, 4.53, 7.75], [2.55, 3.61, 9.07], [-1.28, 2.71, 9.05], [3.83, 5.42, 10.32], [2.55, 4.51, 10.32], [2.55, 7.22, 11.6], [-1.28, 2.71, 11.6], [3.83, 5.42, 12.88], [2.55, 4.51, 12.88], [2.55, 3.61, 14.15], [-1.28, 2.71, 14.15], [3.83, 5.42, 15.43], [2.55, 4.51, 15.43], [2.55, 3.61, 16.71], [-1.28, 2.7, 16.71], [3.83, 5.38, 18.0], [2.54, 4.51, 18.02], [2.55, 3.52, 19.24], [-1.3, 2.72, 19.22], [1.07, 4.56, 31.99], [2.94, 3.01, 31.66], [-0.1, 6.64, 31.56], [-2.77, 7.75, 31.6], [0.34, 2.33, 31.68], [-1.28, 4.33, 31.32], [-3.59, 5.36, 31.27], [2.82, 5.69, 30.88], [0.01, 0.17, 30.78], [-0.8, 8.66, 30.33], [-1.72, 6.37, 29.69], [0.43, 4.62, 29.53], [-3.17, 8.48, 29.3], [-0.44, 2.24, 29.18], [-2.29, 4.14, 29.03], [-4.12, 6.0, 28.82], [3.72, 3.43, 28.77], [0.12, 7.22, 28.38], [2.29, 5.53, 28.28], [1.45, 3.16, 27.74], [0.6, 0.83, 27.22], [-2.34, 6.36, 27.19], [-0.86, 2.94, 26.81], [1.88, 7.58, 26.69], [0.03, 9.44, 26.53], [3.29, 4.1, 26.37], [0.93, 5.12, 26.25], [2.41, 1.7, 25.87], [-0.54, 7.24, 25.83], [-1.38, 4.88, 25.25], [2.92, 6.14, 24.8], [-0.02, 0.85, 24.67], [1.41, 8.26, 24.32], [-0.96, 9.29, 24.14], [2.4, 3.94, 23.97], [0.49, 5.76, 23.87], [-1.9, 6.8, 23.74], [-0.32, 3.31, 23.33], [1.77, 1.74, 23.24], [-4.24, 6.62, 22.77], [0.09, 7.82, 22.28], [2.23, 6.34, 22.34], [-1.29, 9.67, 21.25], [1.48, 3.98, 21.67], [-0.14, 5.84, 20.82], [-2.22, 7.47, 21.48], [1.02, 1.5, 20.83], [-3.25, 5.29, 20.92], [-1.15, 3.72, 21.04], [3.64, 4.85, 20.79]], "largest_force_eV_per_A": 0.06}, "run_times": ["structure search with the learned potential PET-MAD and D3 (182 atoms): 1,290 s on 16 vCPUs (AMD EPYC).", "r²SCAN+rVV10 potentials and edges of a bulk crystal in our DFT code (2 atoms): 5 s on 16 vCPUs (AMD EPYC).", "HSE06 band edges of a bulk crystal in our DFT code (2 atoms): 6 s on 16 vCPUs (AMD EPYC).", "r²SCAN+rVV10 relaxation of a slab in our DFT code, 9 runs (50 to 182 atoms): 61 to 1,506 s each on 16 vCPUs (Intel Xeon).", "r²SCAN+rVV10 single point of a slab in our DFT code, 7 runs (50 to 182 atoms): 48 to 427 s each on 16 vCPUs (AMD EPYC, Intel Xeon)."]}